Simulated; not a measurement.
{"material": "Ibam SiS₂(010) on C2/m As₂Te₃(001)", "family": "junctions of semiconductors and insulators", "design": {"substrate": "As2Te3", "film": "SiS2", "fit": 1}, "method": "One abrupt interface between two stoichiometric slabs in vacuum, at 0 K, with the film strained to the substrate. Indices are on the axes of each space group's standard setting. Each crystal was relaxed beforehand in r²SCAN+rVV10 in VASP. The learned potential PET-MAD ranked its faces and endings, and with D3 chose the arrangement, and but for magnetic metals and some other magnets set the film's thinning and inner displacements and each slab's far face, which DFT holds as they are. r²SCAN+rVV10 in our DFT code (PAW, 480 eV, dipole correction) relaxed up to 6 Å on each side of the interface, and the same atoms of each slab alone, for up to three pairs of endings. The values are those of the pair with the highest work of separation less the cost of its two cuts, which is the potential's less what the bare slabs gain in DFT. Band edges are those of the unstrained bulk crystals in HSE06, plus any spin–orbit shift from r²SCAN in VASP, lined up by the atoms' potentials in each slab's middle, and followed to the interface along any field there.", "check_against_measurements": {"summary": "The valence offsets were compared with published measurements on 103 pairs, whatever face was measured, and the conduction offsets on 40, many of them derived from measured gaps. They were 0.91 and 0.93 eV off (root mean square). Half of the valence offsets were within 0.38 eV, but 19 missed by over 1 eV, and the worst by 3.9 eV. Sorted afterwards, those with a face that is said to be made neutral by a partly filled plane, or with a warning of a field, did no better than predicting no change, and those with a gap of over 6 eV were about 1.2 eV off. The work and the dipole are unchecked. About a fifth of the library was added after this comparison: most of its magnets, ordered alloys and semimetals, every crystal of over 24 atoms, and those with Pr, Nd or a noble gas.", "properties": {"valence offset": {"bar": "missed, with a mean error in a change of 0.92 eV, against a bar of 0.35 and 1.76 for predicting no change", "least_change_taken_as_resolved": "0.95 eV"}, "conduction offset": {"bar": "missed, with a mean error in a change of 0.70 eV, against a bar of 0.35 and 1.42 for predicting no change", "least_change_taken_as_resolved": "0.95 eV"}}}, "known_limit": "Our DFT code often warns that a k-mesh, which is shifted off Γ, lacks the crystal's symmetry. For 107 bulk crystals with that warning, the HSE06 gaps were within 0.1 eV of VASP's. Its effect on the slabs is untested.", "warnings": ["Spin–orbit coupling may close or invert As₂Te₃'s gap, which these edges don't allow for, so they may be out by a few tenths of an eV.", "Nothing tests how far the two crystals would react in time, or whether this interface could be grown. Other faces, endings or oxygen contents can give very different values."], "substrate": {"formula": "As2Te3", "space_group": "C2/m", "lattice_lengths_A": [14.653, 4.022, 10.022], "face": "(001)", "cells_in_the_ending": 1, "outer_planes_before_relaxing": "As, Te at 1.0 Å, Te at 1.5 Å, As at 3.0 Å", "on_the_relaxed_bare_face": "each element's outermost atom lies at a depth of 0.0 Å for As and 0.8 Å for Te", "hse06_gap_eV": 0.67, "r2scan_rvv10_gap_without_spin_orbit_coupling_eV": 0.57, "spin_orbit_coupling_included": true, "bare_ionisation_energy_eV": 4.89, "bare_electron_affinity_eV": 4.22}, "film": {"formula": "SiS2", "space_group": "Ibam", "lattice_lengths_A": [5.58, 9.494, 5.525], "face": "(010)", "cells_in_the_ending": 1, "outer_planes_before_relaxing": "S₂, Si₂ at 1.1 Å, S₂ at 2.3 Å", "on_the_relaxed_bare_face": "each element's outermost atom lies at a depth of 0.0 Å for S and 1.2 Å for Si", "note": "The lattice lengths are the unstrained crystal's, and the bare levels the strained film's.", "hse06_gap_eV": 3.88, "r2scan_rvv10_gap_without_spin_orbit_coupling_eV": 3.13, "spin_orbit_coupling_included": false, "bare_ionisation_energy_eV": 6.82, "bare_electron_affinity_eV": 2.94}, "fit": "3 cells of SiS₂(010) on 3 of As₂Te₃(001), with [10-1] along [1-10], in 88.4 Å² and 162 atoms; the film is strained by +0.1% and −4.5% in the plane and +2.6% along its normal", "values": {"valence_offset_eV": -2.04, "conduction_offset_eV": 1.17, "work_of_separation_J_per_m2": 0.21, "shortest_distance_across_A": 3.46, "interface_dipole_eV": -0.12, "alignment": "straddling (type I), with the lower conduction edge in As₂Te₃ and the higher valence edge in As₂Te₃"}, "standard_errors": {}, "definitions": {"valence_offset_eV": "The film's valence edge less the substrate's.", "conduction_offset_eV": "The film's conduction edge less the substrate's.", "work_of_separation_J_per_m2": "The energy to part the interface into two relaxed slabs, with the film still strained.", "shortest_distance_across_A": "The shortest distance between an atom of the substrate and one of the film.", "interface_dipole_eV": "How far joining raises the film's levels against the substrate's, from where a common vacuum level puts them."}, "search": ["the learned potential PET-MAD, with D3's dispersion, relaxed 32 placings, and has a work of separation of 0.26 J/m² for this one", "As₂Te₃ ends, before relaxing and in one cell of its face, in As, Te at 1.0 Å, Te at 1.5 Å, As at 3.0 Å", "SiS₂ ends, before relaxing and in one cell of its face, in S₂, Si₂ at 1.1 Å, S₂ at 2.3 Å"], "other_endings": [], "bonding": "shortest distance across 3.46 Å (S–As, the film's atom first); contacts within 1.17 times their covalent radii and 0.7 Å of both atoms' shortest: none", "structure": {"cell_A": [[2.011, 7.327, 0.0], [-12.065, 0.0, 0.0], [0.0, 0.0, 61.44]], "symbols": "As Te Te As Te Te As Te Te As As Te Te As Te Te As Te Te As As Te Te As Te Te As Te Te As As Te Te As Te Te As Te Te As As Te Te As Te Te As Te Te As As Te Te As Te Te As Te Te As As Te Te As Te Te As Te Te As As Te Te As Te Te As Te Te As As Te Te As Te Te As Te Te As S S Si Si S S S S Si Si S S S S Si Si S S S S Si Si S S S S Si Si S S S S Si Si S S S S Si Si S S S S Si Si S S S S Si Si S S S S Si Si S S S S Si Si S S S S Si Si S S", "substrate_atoms": 90, "positions_from_the_learned_potential_A": [[-6.02, 6.98, 6.6], [-8.04, 2.1, 7.45], [-8.03, 5.91, 8.04], [-6.04, 1.3, 9.42], [-6.03, 3.81, 10.52], [-8.04, 0.3, 11.17], [-8.04, 2.82, 12.27], [-8.04, 5.44, 13.73], [-6.03, 1.92, 14.2], [-6.03, 4.35, 15.23], [-8.04, 0.54, 16.48], [-8.04, 2.98, 17.51], [-8.04, 6.78, 17.98], [-6.03, 2.07, 19.44], [-6.03, 4.61, 20.52], [-8.04, 1.1, 21.17], [-8.04, 3.63, 22.26], [-8.04, 6.25, 23.72], [-6.03, 2.73, 24.19], [-6.03, 5.16, 25.22], [-8.04, 1.35, 26.47], [-8.04, 3.79, 27.5], [-6.03, 0.26, 27.97], [-6.03, 2.88, 29.43], [-6.04, 5.41, 30.51], [-8.03, 1.89, 31.17], [-8.03, 4.41, 32.28], [-8.03, 7.12, 33.64], [-6.04, 3.62, 34.28], [-6.02, 6.09, 35.1], [-2.0, 6.98, 6.6], [-4.02, 2.1, 7.45], [-4.01, 5.91, 8.04], [-2.01, 1.3, 9.42], [-2.01, 3.81, 10.52], [-4.02, 0.3, 11.17], [-4.02, 2.82, 12.27], [-4.02, 5.44, 13.73], [-2.01, 1.92, 14.2], [-2.01, 4.35, 15.23], [-4.02, 0.54, 16.48], [-4.02, 2.98, 17.51], [-4.02, 6.78, 17.98], [-2.01, 2.07, 19.44], [-2.01, 4.61, 20.52], [-4.02, 1.1, 21.17], [-4.02, 3.63, 22.26], [-4.02, 6.25, 23.72], [-2.01, 2.73, 24.19], [-2.01, 5.16, 25.22], [-4.02, 1.35, 26.47], [-4.02, 3.79, 27.5], [-2.01, 0.26, 27.97], [-2.01, 2.88, 29.43], [-2.03, 5.41, 30.51], [-4.03, 1.91, 31.17], [-4.02, 4.41, 32.29], [-3.98, 7.13, 33.68], [-2.02, 3.58, 34.23], [-1.98, 6.03, 35.12], [-10.04, 6.98, 6.6], [0.0, 2.1, 7.45], [0.01, 5.91, 8.04], [-10.06, 1.3, 9.42], [-10.05, 3.81, 10.52], [-0.0, 0.3, 11.17], [-0.0, 2.82, 12.27], [-0.0, 5.44, 13.73], [-10.05, 1.92, 14.2], [-10.05, 4.35, 15.23], [-0.0, 0.54, 16.48], [-0.0, 2.98, 17.51], [0.0, 6.78, 17.98], [-10.05, 2.07, 19.44], [-10.05, 4.61, 20.52], [-0.0, 1.1, 21.17], [-0.0, 3.63, 22.26], [-0.0, 6.25, 23.72], [-10.05, 2.73, 24.19], [-10.05, 5.16, 25.22], [-0.0, 1.35, 26.47], [-0.0, 3.79, 27.5], [-10.05, 0.26, 27.97], [-10.05, 2.88, 29.43], [-10.05, 5.4, 30.52], [-0.0, 1.89, 31.16], [-0.0, 4.4, 32.27], [-0.01, 7.1, 33.64], [-10.07, 3.58, 34.21], [-10.05, 6.03, 35.07], [-5.32, 7.25, 54.84], [-6.59, 3.95, 54.83], [-8.3, 4.38, 53.66], [-5.95, 5.6, 53.66], [-4.24, 5.17, 52.5], [-7.67, 6.03, 52.5], [-6.33, 3.6, 49.88], [-7.58, 0.28, 49.88], [-9.3, 0.72, 48.72], [-9.64, 6.83, 48.72], [-7.92, 6.39, 47.56], [-3.99, 4.82, 47.56], [-5.33, 7.26, 45.01], [-6.57, 3.95, 45.0], [-8.3, 4.38, 43.85], [-5.95, 5.6, 43.84], [-4.23, 5.17, 42.69], [-7.67, 6.04, 42.69], [-6.37, 3.44, 39.9], [-7.48, 0.1, 39.95], [-4.58, 3.06, 38.84], [-6.86, 1.73, 38.74], [-8.05, 6.2, 37.87], [-8.55, 2.04, 37.49], [-10.01, 4.8, 54.84], [-11.28, 1.51, 54.83], [-0.93, 1.94, 53.66], [-10.65, 3.16, 53.66], [-8.93, 2.73, 52.5], [-0.3, 3.59, 52.5], [-11.02, 1.15, 49.88], [-10.26, 5.17, 49.88], [0.08, 5.6, 48.72], [-2.27, 4.38, 48.72], [-0.54, 3.95, 47.56], [-8.68, 2.38, 47.56], [-10.02, 4.82, 45.01], [-11.27, 1.51, 45.0], [-0.92, 1.94, 43.85], [-10.64, 3.16, 43.84], [-8.92, 2.73, 42.69], [-0.3, 3.6, 42.69], [-10.84, 1.2, 40.07], [-10.35, 5.27, 40.29], [-9.23, 0.55, 38.85], [-9.67, 6.87, 39.08], [-0.49, 4.04, 37.86], [-1.36, 0.07, 37.99], [-2.64, 2.36, 54.84], [-1.89, 6.39, 54.83], [-3.61, 6.82, 53.66], [-3.27, 0.72, 53.66], [-1.56, 0.29, 52.5], [-4.99, 1.15, 52.5], [-1.64, 6.04, 49.88], [-2.89, 2.73, 49.88], [-4.61, 3.16, 48.72], [-6.96, 1.94, 48.72], [-5.24, 1.51, 47.56], [0.71, 7.26, 47.56], [-2.64, 2.38, 45.01], [-1.88, 6.39, 45.0], [-3.6, 6.82, 43.85], [-3.27, 0.72, 43.84], [-1.55, 0.28, 42.69], [-4.99, 1.15, 42.69], [-1.77, 6.05, 40.15], [-2.91, 2.72, 40.1], [0.02, 5.69, 39.09], [-2.27, 4.38, 38.96], [-5.09, 1.39, 37.64], [-3.94, 4.72, 37.69]], "relaxed_positions_A": [[-6.02, 6.98, 6.6], [-8.04, 2.1, 7.45], [-8.03, 5.91, 8.04], [-6.04, 1.3, 9.42], [-6.03, 3.81, 10.52], [-8.04, 0.3, 11.17], [-8.04, 2.82, 12.27], [-8.04, 5.44, 13.73], [-6.03, 1.92, 14.2], [-6.03, 4.35, 15.23], [-8.04, 0.54, 16.48], [-8.04, 2.98, 17.51], [-8.04, 6.78, 17.98], [-6.03, 2.07, 19.44], [-6.03, 4.61, 20.52], [-8.04, 1.1, 21.17], [-8.04, 3.63, 22.26], [-8.04, 6.25, 23.72], [-6.03, 2.73, 24.19], [-6.03, 5.16, 25.22], [-8.04, 1.35, 26.47], [-8.04, 3.79, 27.5], [-6.03, 0.26, 27.97], [-6.03, 2.88, 29.43], [-6.04, 5.39, 30.56], [-8.03, 1.89, 31.15], [-8.02, 4.37, 32.28], [-8.04, 7.09, 33.58], [-6.04, 3.6, 34.28], [-6.01, 6.08, 35.06], [-2.0, 6.98, 6.6], [-4.02, 2.1, 7.45], [-4.01, 5.91, 8.04], [-2.01, 1.3, 9.42], [-2.01, 3.81, 10.52], [-4.02, 0.3, 11.17], [-4.02, 2.82, 12.27], [-4.02, 5.44, 13.73], [-2.01, 1.92, 14.2], [-2.01, 4.35, 15.23], [-4.02, 0.54, 16.48], [-4.02, 2.98, 17.51], [-4.02, 6.78, 17.98], [-2.01, 2.07, 19.44], [-2.01, 4.61, 20.52], [-4.02, 1.1, 21.17], [-4.02, 3.63, 22.26], [-4.02, 6.25, 23.72], [-2.01, 2.73, 24.19], [-2.01, 5.16, 25.22], [-4.02, 1.35, 26.47], [-4.02, 3.79, 27.5], [-2.01, 0.26, 27.97], [-2.01, 2.88, 29.43], [-2.02, 5.39, 30.56], [-4.02, 1.9, 31.15], [-4.0, 4.37, 32.29], [-3.98, 7.09, 33.6], [-2.01, 3.55, 34.23], [-1.98, 6.02, 35.07], [-10.04, 6.98, 6.6], [0.0, 2.1, 7.45], [0.01, 5.91, 8.04], [-10.06, 1.3, 9.42], [-10.05, 3.81, 10.52], [-0.0, 0.3, 11.17], [0.0, 2.82, 12.27], [0.0, 5.44, 13.73], [-10.05, 1.92, 14.2], [-10.05, 4.35, 15.23], [0.0, 0.54, 16.48], [0.0, 2.98, 17.51], [0.0, 6.78, 17.98], [-10.05, 2.07, 19.44], [-10.05, 4.61, 20.52], [0.0, 1.1, 21.17], [0.0, 3.63, 22.26], [0.0, 6.25, 23.72], [-10.05, 2.73, 24.19], [-10.05, 5.16, 25.22], [0.0, 1.35, 26.47], [0.0, 3.79, 27.5], [-10.05, 0.26, 27.97], [-10.05, 2.88, 29.43], [-10.06, 5.39, 30.56], [0.0, 1.88, 31.14], [0.0, 4.35, 32.28], [-0.01, 7.07, 33.57], [-10.06, 3.56, 34.22], [-10.05, 6.02, 35.03], [-5.33, 7.24, 54.8], [-6.59, 3.94, 54.8], [-8.31, 4.37, 53.63], [-5.96, 5.59, 53.63], [-4.25, 5.16, 52.46], [-7.68, 6.02, 52.46], [-6.34, 3.59, 49.84], [-7.59, 0.28, 49.84], [-9.31, 0.71, 48.69], [-9.65, 6.82, 48.68], [-7.92, 6.38, 47.53], [-3.99, 4.81, 47.53], [-5.33, 7.25, 44.97], [-6.58, 3.94, 44.97], [-8.3, 4.37, 43.82], [-5.96, 5.6, 43.81], [-4.24, 5.16, 42.65], [-7.68, 6.03, 42.65], [-6.37, 3.44, 39.9], [-7.48, 0.1, 39.94], [-4.58, 3.06, 38.83], [-6.86, 1.73, 38.73], [-8.05, 6.2, 37.85], [-8.55, 2.05, 37.49], [-10.02, 4.8, 54.8], [-11.29, 1.5, 54.8], [-0.94, 1.93, 53.63], [-10.65, 3.15, 53.63], [-8.94, 2.72, 52.46], [-0.3, 3.58, 52.46], [-11.03, 1.15, 49.84], [-10.27, 5.16, 49.84], [0.07, 5.6, 48.69], [-2.27, 4.38, 48.68], [-0.55, 3.94, 47.53], [-8.69, 2.37, 47.53], [-10.03, 4.81, 44.97], [-11.27, 1.5, 44.97], [-0.93, 1.93, 43.82], [-10.65, 3.16, 43.81], [-8.93, 2.72, 42.65], [-0.31, 3.59, 42.65], [-10.84, 1.2, 40.07], [-10.34, 5.26, 40.28], [-9.23, 0.55, 38.84], [-9.66, 6.86, 39.06], [-0.48, 4.03, 37.87], [-1.36, 0.06, 37.99], [-2.65, 2.35, 54.8], [-1.9, 6.38, 54.8], [-3.62, 6.81, 53.63], [-3.28, 0.71, 53.63], [-1.57, 0.28, 52.46], [-5.0, 1.14, 52.46], [-1.65, 6.03, 49.84], [-2.9, 2.72, 49.84], [-4.62, 3.15, 48.69], [-6.97, 1.93, 48.68], [-5.24, 1.5, 47.53], [0.7, 7.25, 47.53], [-2.65, 2.37, 44.97], [-1.89, 6.38, 44.97], [-3.61, 6.82, 43.82], [-3.28, 0.71, 43.81], [-1.56, 0.28, 42.65], [-5.0, 1.15, 42.65], [-1.76, 6.05, 40.16], [-2.91, 2.72, 40.1], [0.03, 5.69, 39.09], [-2.27, 4.38, 38.95], [-5.09, 1.38, 37.64], [-3.94, 4.73, 37.69]], "largest_force_eV_per_A": 0.043}, "run_times": ["structure search with the learned potential PET-MAD and D3 (162 atoms): 280 s on 16 vCPUs (Intel Xeon).", "r²SCAN+rVV10 potentials and edges of a bulk crystal in our DFT code, 2 runs (6 to 10 atoms): 4 to 6 s each on 16 vCPUs (AMD EPYC).", "HSE06 band edges of a bulk crystal in our DFT code, 2 runs (6 to 10 atoms): 7 to 19 s each on 16 vCPUs (AMD EPYC).", "r²SCAN+rVV10 relaxation of a slab in our DFT code, 3 runs (72 to 162 atoms): 33 to 295 s each on 16 vCPUs (AMD EPYC).", "r²SCAN+rVV10 single point of a slab in our DFT code, 3 runs (72 to 162 atoms): 21 to 305 s each on 16 vCPUs (AMD EPYC, Intel Xeon)."]}